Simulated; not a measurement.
{"series": "Adsorption of SiCl4 on hydroxylated (0001) faces of semiconductors", "what_changes": "the compound", "about": "These values are gathered from the members' own records, and the series may have further members that aren't given here. A pair of members is compared in the methods that have both. The methods disagree on it if two put it in opposite orders, each by more than any stated margin, and it's otherwise too close to tell if one is within that margin. Signs are counted likewise. A percentage is null where the mean size is within the margin. Agreement between methods doesn't show that they're right.", "quantities": [{"quantity": "adsorption energy, in eV", "methods_and_checks": ["Plane-wave PAW DFT, with one adsorbate in a periodic slab's cell. A learned potential proposed the poses, r²SCAN+rVV10 relaxed the best, and the other functionals took its lowest structure, which they relaxed again on metals and left as it was elsewhere, so another form may be lower in them. Each value is for the lowest structure found in which the adsorbate stays whole, counted from the clean slab and the free adsorbate, and is negative for binding. A member that reacted in every start, or in effect in its lowest structure, is missing. Reactions weren't searched for and no barrier was calculated, so a member with no remark on a lower product may be only metastable too. Members can also differ in their cell, as each one's coverage shows, and unlike surfaces in their slab's thickness and in how fully they're ended."], "members": [{"member": "4H-SiC(0001), with one OH on each top Si atom", "note": "1.0 per nm²; no bond to the surface; its class is unchecked against measurements", "r²SCAN+rVV10": -0.38, "rev-vdW-DF2": -0.32, "RPBE-D3": -0.35, "HSE06-D3": -0.44, "ωB97M-V": -0.42}, {"member": "AlN(0001), with OH on three in four of the top Al atoms and H₂O on the rest", "note": "1.0 per nm²; Si bonded to the surface's O at 1.61 Å, hydrogen-bonded, with 1 Si–Cl bond much stretched, with 1 O–H bond of the slab opened; counted from a metastable form of the clean slab; its class is unchecked against measurements; its own record has a doubt", "r²SCAN+rVV10": -0.69, "rev-vdW-DF2": -0.57, "RPBE-D3": -0.18, "HSE06-D3": -0.86, "ωB97M-V": -0.51}, {"member": "GaN(0001), with OH on three in four of the top Ga atoms and H₂O on the rest", "note": "1.0 per nm²; Si bonded to the surface's O at 1.60 Å, hydrogen-bonded, with 1 Si–Cl bond much stretched, with 3 O–H bonds of the slab opened; counted from a metastable form of the clean slab; the search also met a lower product of a reaction, at -1.69 eV in r²SCAN+rVV10; its class is unchecked against measurements; its own record has a doubt", "r²SCAN+rVV10": -0.76, "rev-vdW-DF2": -0.61, "RPBE-D3": -0.23, "HSE06-D3": -0.93, "ωB97M-V": -0.56}, {"member": "hydroxylated wurtzite ZnO(0001), with 5.6 bridging OH per nm²", "note": "0.9 per nm²; Si bonded to the surface's O at 1.69 Å, hydrogen-bonded, with 3 Zn–O bonds of the slab opened; the search also met a lower product of a reaction, at -3.51 eV in r²SCAN+rVV10; its class is unchecked against measurements", "r²SCAN+rVV10": -1.85, "rev-vdW-DF2": -1.57, "RPBE-D3": -1.57, "HSE06-D3": -2.04, "ωB97M-V": -1.85}], "agreement": {"margin": 0.05, "all methods": {"on_each_member's_sign": {"agree": 4, "disagree": 0}, "on_each_pair's_order": {"agree": 3, "disagree": 2, "too_close_to_tell": 1}}, "rev-vdW-DF2 against r²SCAN+rVV10": {"on_each_member's_sign": {"agree": 4, "disagree": 0}, "on_each_pair's_order": {"agree": 5, "disagree": 0, "too_close_to_tell": 1}, "mean_difference": 0.153, "mean_absolute_difference_as_percent_of_the_mean_size": 16.6, "mean_absolute_difference_in_changes_between_members_as_percent_of_their_mean_size": 15.4}, "RPBE-D3 against r²SCAN+rVV10": {"on_each_member's_sign": {"agree": 4, "disagree": 0}, "on_each_pair's_order": {"agree": 3, "disagree": 2, "too_close_to_tell": 1}, "mean_difference": 0.338, "mean_absolute_difference_as_percent_of_the_mean_size": 36.7, "mean_absolute_difference_in_changes_between_members_as_percent_of_their_mean_size": 38.6}, "HSE06-D3 against r²SCAN+rVV10": {"on_each_member's_sign": {"agree": 4, "disagree": 0}, "on_each_pair's_order": {"agree": 6, "disagree": 0}, "mean_difference": -0.148, "mean_absolute_difference_as_percent_of_the_mean_size": 16.0, "mean_absolute_difference_in_changes_between_members_as_percent_of_their_mean_size": 8.7}, "ωB97M-V against r²SCAN+rVV10": {"on_each_member's_sign": {"agree": 4, "disagree": 0}, "on_each_pair's_order": {"agree": 5, "disagree": 0, "too_close_to_tell": 1}, "mean_difference": 0.085, "mean_absolute_difference_as_percent_of_the_mean_size": 11.4, "mean_absolute_difference_in_changes_between_members_as_percent_of_their_mean_size": 20.1}}}]}